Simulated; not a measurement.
{"formula": "RaLa2H8", "space_group": "Immm", "property": "orbital make-up of the electronic states", "method": {"name": "r²SCAN, with Löwdin's projections of the states", "program": "our DFT code", "known_error": "In our tests on 61 crystals, our DFT code and VASP agreed within 0.05 eV on a centre and 1 point on a share nine times in ten, but another choice of orbitals often changes a share by 10 to 60% of itself, and typically moves a centre by 0.1 eV, or by 0.3 for an early metal's d and 0.7 for a metal's p."}, "notes": ["Our DFT code projects the states on free atoms' orbitals, made orthogonal by Löwdin's method, and our own script averages over energy, so counts and shares are approximate.", "A shell's centre is the mean energy of the middle 80% of its filled states, over all its element's atoms, and its marks are the means around their 10% and 90% points. Its count includes its share of the bonds, so a formally empty shell has one too.", "Energies are from the valence-band top, and states are counted down to −12 eV, or −17 for La 5d. A shell may have gaps between its marks, so its centre is a mean and needn't be a level. Weight in a distant band can pull a mark far out, and the centre too.", "The shares of the highest filled and the lowest empty state are means over any states that are degenerate with them. Those within 0.3 eV can differ, since a flatter band nearby can outweigh that state.", "The rest of the states lies in shells that aren't named, such as most elements' outer s, or in no orbital, as between the atoms. Most metals' empty p shells aren't projected on, so their neighbours' counts and shares take in part of that weight.", "The empty d shell of Ra is projected on for the shares, and not for the counts.", "The d shells of Ra and La are wide enough to take in part of the neighbours' states, so their weight in the filled states can be too high.", "The f shell of La is empty in the free atom, so its count is mixed in from other states, and its weight in the filled states depends much on the projection.", "r²SCAN puts the empty f levels of La too low, so their share of the lowest empty states can be too high.", "The values leave out spin–orbit coupling.", "The remaining notes are on the crystal's structure and ground state.", "Nearly all the compounds of Ra from which the hull is built are copies of like elements' compounds, so a missing competing phase is likelier than usual.", "The gap in r²SCAN is typically 20 to 30% too narrow, by our tests."], "structure": {"cell": {"a": 4.015, "b": 6.062, "c": 12.223}, "sites": [["Ra", "2a", 0, 0, 0], ["La", "4i", 0, 0, 0.3177], ["H", "4h", 0, 0.1879, 0.5], ["H", "4j", 0.5, 0, 0.1779], ["H", "8l", 0, 0.2831, 0.1682]], "relaxed_in": "r²SCAN", "starting_structure": "a guess, made by putting other elements into another crystal's structure, with its cell estimated from like compounds, by learned potentials and a fit to DFT's volumes"}, "values": {"filled_shells": {"La 5d": {"electrons_per_atom": 1.9, "centre_eV": -2.44, "lower_mark_eV": -4.2, "upper_mark_eV": -1.1}, "La 4f": {"electrons_per_atom": 0.2, "centre_eV": -1.45, "lower_mark_eV": -2.7, "upper_mark_eV": -0.6}, "H 1s": {"electrons_per_atom": 1.3, "centre_eV": -2.25, "lower_mark_eV": -3.8, "upper_mark_eV": -0.9}}, "shares_within_0.3_eV_of_the_valence_band_top_percent": {"H 1s": 74, "La 5d": 9, "La 4f": 9, "Ra 6d": 6, "the rest": 2}, "shares_within_0.3_eV_of_the_conduction_band_bottom_percent": {"La 5d": 55, "Ra 6d": 20, "La 4f": 16, "H 1s": 4, "the rest": 5}, "shares_of_the_highest_filled_state_percent": {"H 1s": 79, "La 5d": 9, "La 4f": 9, "the rest": 3}, "shares_of_the_lowest_empty_state_percent": {"Ra 6d": 38, "La 5d": 35, "La 4f": 18, "H 1s": 5, "the rest": 4}}, "ground_state": {"method": "r²SCAN", "program": "our DFT code", "energy_above_hull_meV_per_atom": 24, "magnetic_order": "none"}, "run_times": {"this_property": ["Our DFT code, r²SCAN single point with density of states, 2 runs (11 atoms, 7×7×7 k-mesh, 15×15×15 k-mesh for the density of states): 17 to 27 s each on 16 vCPUs.", "Of these, the runs added for the analysis of the shells (methods run: r²SCAN) used 4.5 vCPU-minutes.", "Of these, the runs added for the analysis of the band edges (methods run: r²SCAN) used 7.2 vCPU-minutes.", "A calculation may also rest on runs that weren't added for it."]}}